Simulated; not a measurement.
{"property": "binding of a point defect to a dislocation", "host": "W", "host_structure": "bcc", "dislocation": "⟨100⟩ edge dislocation", "burgers_vector": "⟨100⟩, 3.15 Å long", "line": "⟨011⟩", "glide_plane": "{011}", "defect": "Si in place of W", "series": ["Substitutes for W, and its vacancy, at the ⟨100⟩ edge dislocation in W, by defect", "Si in place of W at the dislocations of W, by dislocation", "Substitutional Si at the ⟨100⟩ edge dislocation in bcc elements, by host"], "definition": "The defect's energy in the perfect crystal less that at its best place found at the core, each over the same cell without it, so that a positive value means attraction. The defect is defined by the atoms added and removed, and may take any shape.", "cell": "A periodic cell of 588 atoms, 8.9 Å long along the line, has two straight dislocations of opposite sign. Each lies 20 Å from the nearest other, and the cell was strained to cancel its mean normal stresses across the line, which leaves shear stresses of up to 0.7 GPa. One dislocation takes the defect.", "method": "Plane-wave PAW DFT in our DFT code, at 0 K, with no vibrations or spin–orbit coupling. Every run has a cutoff of 330 eV (the middle of its fade, and below the program's default for many elements), with our DFT code's larger frozen core for W, and Gaussian smearing of 0.25 eV. PBEsol relaxed the structures, at its own lattice. The values in r²SCAN and RPBE are single points on those, scaled to each one's own volume. Each supercell's energy follows our DFT code's search for lower electronic states, magnetic ones included. The reference is a perfect supercell of 252 atoms with the same length along the line. Forces are under 0.02 eV/Å, with the atoms over 11 Å across the line from the defect held, on a 1×1×2 k-mesh that is shifted by a quarter step. Half-shifted meshes of 2×2×7 and 3×3×7 in the two cells, run from the same moments with no new search, change PBEsol's binding by -0.03 eV, which is added to each method's value. They also decide between places within 0.08 eV.", "search": "At the core the learned potential PET-MAD made 47 relaxations, from unlike sites and from random leaps. DFT relaxed 4 structures: the lowest of those and some sites picked for their strain or bonding. The perfect crystal was searched likewise, with 1 in DFT.", "known_errors": "This kind of calculation narrowly missed its check against measurements. r²SCAN gave 9 of 13 bindings within a factor of 1.5 (median error 18%), while H in Al, N in Fe, O in Ta and Ag in Al were 36 to 70% too weak. Differences between like cases had 13 of 16 signs right, but a median error of 53%, where 50% was allowed. That covers only the hosts Al, Fe, Ni, Cu, Ag, Ta and W. In a test with embedded-atom potentials, this cell bound a vacancy 3% more strongly in W and 0% more strongly in Fe than a cell over twice as wide. In 5 DFT repeats, a line at least half as long again changed the binding by 0.015 eV (3%) on average. In 11 random cases, a search twice as wide and from another seed changed none by over 0.03 eV (3%). On nine bindings in Al, Cu, Mo and W, eight of them in smaller cells, r²SCAN in VASP differed by 0.012 eV (2%) on average, and by at most 0.035 eV (9%). On 27 in Al, Nb and Ta it differed by 0.029 eV (4%) on average, and most for Fe, whose moments differed too: by 0.12 eV (14%) in Ta, and by 0.23 eV in Nb, where our DFT code found no binding. In 58 tests of r²SCAN, PBEsol and RPBE on small cells, these settings gave forces within 0.5% of those at 600 eV with the default cores.", "binding_energy_eV": {"PBEsol": 2.34, "r²SCAN": 2.51, "RPBE": 2.32}, "agreement": "All find attraction. They span 0.19 eV, or 8% of their mean size.", "by_place": {"about": "PBEsol's binding at each unlike place that it relaxed, on the relaxations' mesh, plus the finer meshes' change of the best place's binding. So the other rows can be 0.1 eV off.", "columns": ["x from the core's middle (Å)", "y", "the clean site's volume (% over the crystal's)", "nearest atoms", "binding (eV)"], "rows": [[0.8, -1.5, -5.7, "11 W at 2.50–3.07 Å", 2.34], [-0.7, -1.4, 0.9, "11 W at 2.55–3.11 Å", 1.99], [0.8, 1.4, 24.5, "5 W at 2.50–2.80 Å", 0.75], [16.0, -0.6, -0.1, "14 W at 2.72–3.15 Å", -0.01, "between the dislocations"]]}, "structures_in_PBEsol": {"about": "Of the main states. Atoms are given in Å from the guest, with z along the line, and at the core y normal to {011}. The crystal's nearest neighbours are 2.73 Å apart. A Löwdin charge depends on its basis, and suits only a comparison of the two places.", "clean_core": {"atoms_unlike_the_crystal's_by_common_neighbour_analysis_in_4.46_ang_of_line": {"other": 10}}, "at_the_core": {"ang_from_the_core's_middle": 1.7, "side": "the extra half-plane's (compressed)", "clean_site's_Voronoi_volume_percent_over_the_crystal's": -5.7, "nearest_atoms": "11 W at 2.50–3.07 Å", "ang_off_its_site": 0.07, "host_atoms_that_moved_over_0.3_bonds": 0, "Lowdin_charge_e": -0.28, "moment_added_to_the_cell_muB": 0.0, "atoms": ["Si 0.00 0.00 0.00", "W 0.60 2.43 0.00", "W -1.47 -2.04 0.00", "W 1.51 -2.06 0.00", "W -1.33 0.26 -2.20", "W -1.33 0.26 2.20", "W 1.34 0.19 2.22", "W 1.34 0.19 -2.22", "W -2.69 0.45 0.00", "W 2.74 0.35 0.00", "W 0.02 -2.11 -2.23", "W 0.02 -2.11 2.23"]}, "in_the_perfect_crystal": {"nearest_atoms": "14 W at 2.73–3.13 Å", "ang_off_its_site": 0.0, "host_atoms_that_moved_over_0.3_bonds": 0, "Lowdin_charge_e": -0.28, "moment_added_to_the_cell_muB": 0.0, "atoms": ["Si 0.00 0.00 0.00", "W 1.58 2.23 0.00", "W -1.58 -2.23 0.00", "W -1.58 2.23 0.00", "W 1.58 0.00 -2.23", "W -1.58 0.00 -2.24", "W -1.58 0.00 2.24", "W 1.58 -2.23 0.00", "W 1.58 0.00 2.24", "W 0.00 2.21 -2.21", "W 0.00 -2.21 2.22", "W 0.00 2.21 2.22", "W 0.00 -2.22 -2.22", "W -3.13 0.00 0.00", "W 3.13 0.00 0.00"]}}, "run_times": ["PBEsol relaxation of the host alone in the dipole's cell, with a search for lower electronic states, in our DFT code (588 atoms): 131 s on one H200.", "a search of a defect's sites and shapes, with the learned potential PET-MAD, 2 runs (252 to 588 atoms): 73 to 148 s each on 16 vCPUs (Intel Xeon).", "PBEsol relaxation of the defect in the dipole's cell, with a search for lower electronic states, in our DFT code, 4 runs (588 atoms): 110 to 124 s each on one H100.", "PBEsol single point of the host alone in the dipole's cell, on a finer mesh, in our DFT code (588 atoms): 66 s on one H200.", "PBEsol single point of the defect in the dipole's cell, on a finer mesh, in our DFT code (588 atoms): 66 s on one H100.", "r²SCAN single point of the defect in the dipole's cell, with a search for lower electronic states, in our DFT code (588 atoms): 178 s on one H100.", "r²SCAN single point of the host alone in the dipole's cell, with a search for lower electronic states, in our DFT code (588 atoms): 182 s on one H200.", "RPBE single point of the defect in the dipole's cell, with a search for lower electronic states, in our DFT code (588 atoms): 100 s on one H100.", "RPBE single point of the host alone in the dipole's cell, with a search for lower electronic states, in our DFT code (588 atoms): 100 s on one H200.", "PBEsol relaxation of the host alone in the perfect supercell, with a search for lower electronic states, in our DFT code (252 atoms): 553 s on 16 vCPUs (AMD EPYC).", "PBEsol relaxation of the defect in the perfect supercell, with a search for lower electronic states, in our DFT code (252 atoms): 26 s on one H100.", "PBEsol single point of the host alone in the perfect supercell, on a finer mesh, in our DFT code (252 atoms): 38 s on one H200.", "PBEsol single point of the defect in the perfect supercell, on a finer mesh, in our DFT code (252 atoms): 27 s on one H100.", "r²SCAN single point of the defect in the perfect supercell, with a search for lower electronic states, in our DFT code (252 atoms): 35 s on one H100.", "r²SCAN single point of the host alone in the perfect supercell, with a search for lower electronic states, in our DFT code (252 atoms): 1,137 s on 16 vCPUs (AMD EPYC).", "RPBE single point of the defect in the perfect supercell, with a search for lower electronic states, in our DFT code (252 atoms): 22 s on one H100.", "RPBE single point of the host alone in the perfect supercell, with a search for lower electronic states, in our DFT code (252 atoms): 642 s on 16 vCPUs (AMD EPYC)."]}